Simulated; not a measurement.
{"material": "P2₁/m Nb₂Se₃(10-1) on F-43m TaRuSb(110)", "family": "metals on semiconductors and insulators", "design": {"substrate": "TaRuSb", "film": "Nb2Se3", "fit": 1}, "method": "One abrupt interface between two stoichiometric slabs in vacuum, at 0 K, with the film strained to the substrate. Indices are on the axes of each space group's standard setting. Each crystal was relaxed beforehand in r²SCAN+rVV10 in VASP. The learned potential PET-MAD ranked its faces and endings, and with D3 chose the arrangement, and but for magnetic metals and some other magnets set the film's thinning and inner displacements and each slab's far face, which DFT holds as they are. r²SCAN+rVV10 in our DFT code (PAW, 480 eV, dipole correction) relaxed up to 6 Å on each side of the interface, and the same atoms of each slab alone, for up to three pairs of endings. The values are those of the pair with the highest work of separation less the cost of its two cuts, which is the potential's less what the bare slabs gain in DFT. Band edges are those of the unstrained bulk crystals in HSE06, plus any spin–orbit shift from r²SCAN in VASP, lined up by the atoms' potentials in each slab's middle, and followed to the interface along any field there.", "check_against_measurements": {"summary": "The barriers were compared with published measurements on 249 pairs, whatever face was measured and with a pair's two barriers related by its measured gap, and were 0.45 eV off for electrons and 0.53 for holes (root mean square), with the largest misses on wide gaps. Their differences between two substrates under one metal beat predicting none, though for electrons only narrowly without the gaps of over 5 eV, but those between two metals on one substrate didn't: they were 0.44 eV off against 0.38, though 70% of those measured at 0.2 eV or more had the right sign. The works were compared with those of 62 pairs, mostly from liquid drops on ceramics or glass and then raised by 28% (the median by which the solid metals' calculated surface energies exceed their liquids' measured surface tensions), and were 0.76 J/m² too high on average, most of all on nitrides, SiC and diamond, and their differences were worse than predicting none (1.04 against 0.54 J/m²). The dipole is unchecked. Where two metals' barriers were calculated to differ by 0.65 eV or more, the measured difference was typically a third of that, so a ranking of metals is the calculation's, and may not hold in real contacts. The 25 electron barriers that were calculated at 0.6 eV or less, with 1.5 eV or more for holes, were 0.5 eV too low on average. About a fifth of the library was added after this comparison: most of its magnets, ordered alloys and semimetals, every crystal of over 24 atoms, and those with Pr, Nd or a noble gas. Eleven electron barriers with those metals, seven of them Cr's, were then 0.77 eV off, or 0.43 without Cr on BN, which was 2.2 eV too low. Three more were stopped unfinished.", "properties": {"electron barrier": {"bar": "missed, with an error in a change of substrate of 0.63 eV, against a bar of 0.40 and 1.31 for predicting no change", "least_change_taken_as_resolved": "0.65 eV"}, "hole barrier": {"bar": "missed, with an error in a change of substrate of 0.80 eV, against a bar of 0.40 and 1.71 for predicting no change", "least_change_taken_as_resolved": "0.8 eV"}}, "failed": {"a barrier's change between two metals on one substrate": "an error of 0.44 eV, against a bar of 0.40 and 0.38 for predicting no change", "work of separation": "an error in a change of 1.04 J/m², against a bar of 0.45 and 0.54 for predicting no change"}}, "known_limit": "Against measurements of liquid metals on crystals with a gap, this method's works of separation did worse than predicting no change. They are those of ideal, clean faces, and can be many times the measured ones, above all on diamond, SiC and nitrides. Our DFT code often warns that a k-mesh, which is shifted off Γ, lacks the crystal's symmetry. For 107 bulk crystals with that warning, the HSE06 gaps were within 0.1 eV of VASP's. Its effect on the slabs is untested.", "warnings": ["Nothing tests how far the two crystals would react in time, or whether this interface could be grown. Other faces, endings or oxygen contents can give very different values."], "caution": "Some of these results are doubtful; see the notes after them.", "substrate": {"formula": "TaRuSb", "space_group": "F-43m", "lattice_lengths_A": [6.141, 6.141, 6.141], "face": "(110)", "cells_in_the_ending": 1, "outer_planes_before_relaxing": "TaRuSb, TaRuSb at 2.2 Å", "on_the_relaxed_bare_face": "each element's outermost atom lies at a depth of 0.0 Å for Sb, 0.4 Å for Ru and 0.4 Å for Ta", "hse06_gap_eV": 1.25, "r2scan_rvv10_gap_without_spin_orbit_coupling_eV": 0.86, "spin_orbit_coupling_included": true, "bare_ionisation_energy_eV": 4.77, "bare_electron_affinity_eV": 3.52}, "film": {"formula": "Nb2Se3", "space_group": "P2_1/m", "lattice_lengths_A": [6.554, 3.453, 9.237], "face": "(10-1)", "cells_in_the_ending": 1, "outer_planes_before_relaxing": "Se₂, NbSe at 0.6 Å, Nb₂ at 1.8 Å, NbSe at 3.1 Å", "on_the_relaxed_bare_face": "each element's outermost atom lies at a depth of 0.0 Å for Se and 0.9 Å for Nb", "note": "The lattice lengths are the unstrained crystal's, and the bare levels the strained film's.", "bare_work_function_eV": 4.9}, "fit": "3 cells of Nb₂Se₃(10-1) on 4 of TaRuSb(110), with [111] along [1-1-1], in 106.6 Å² and 192 atoms; the film is strained by +2.7% and +0.6% in the plane and −0.9% along its normal", "values": {"electron_barrier_eV": 0.73, "hole_barrier_eV": 0.52, "work_of_separation_J_per_m2": 1.24, "shortest_distance_across_A": 2.51, "interface_dipole_eV": 0.66}, "standard_errors": {}, "definitions": {"electron_barrier_eV": "The substrate's conduction edge less the Fermi level.", "hole_barrier_eV": "The Fermi level less the substrate's valence edge.", "work_of_separation_J_per_m2": "The energy to part the interface into two relaxed slabs, with the film still strained.", "shortest_distance_across_A": "The shortest distance between an atom of the substrate and one of the film.", "interface_dipole_eV": "How far joining raises the film's levels against the substrate's, from where a common vacuum level puts them."}, "search": ["the learned potential PET-MAD, with D3's dispersion, relaxed 32 placings, and has a work of separation of 1.44 J/m² for this one", "TaRuSb ends, before relaxing and in one cell of its face, in TaRuSb, TaRuSb at 2.2 Å", "Nb₂Se₃ ends, before relaxing and in one cell of its face, in Se₂, NbSe at 0.6 Å, Nb₂ at 1.8 Å, NbSe at 3.1 Å"], "other_endings": [], "bonding": "shortest distance across 2.51 Å (Se–Ru, the film's atom first); contacts within 1.17 times their covalent radii and 0.7 Å of both atoms' shortest: Se–Ru 3.8 per nm² at 2.51–2.84 Å, Se–Ta 6.6 per nm² at 2.57–3.20 Å, Se–Sb 1.9 per nm² at 2.88–2.89 Å, Nb–Sb 1.9 per nm² at 3.14–3.16 Å, Nb–Ru 1.9 per nm² at 3.22–3.35 Å", "structure": {"cell_A": [[8.684, 6.141, 0.0], [-8.684, 6.141, 0.0], [0.0, 0.0, 48.0]], "symbols": "Ta Ru Sb Ta Ru Sb Ta Ru Sb Ta Ru Sb Ta Ru Sb Ta Ru Sb Ta Ru Sb Ta Ru Sb Ta Ru Sb Ta Ru Sb Ta Ru Sb Ta Ru Sb Ta Ru Sb Ta Ru Sb Ta Ru Sb Ta Ru Sb Ta Ru Sb Ta Ru Sb Ta Ru Sb Ta Ru Sb Ta Ru Sb Ta Ru Sb Ta Ru Sb Ta Ru Sb Ta Ru Sb Ta Ru Sb Ta Ru Sb Ta Ru Sb Ta Ru Sb Ta Ru Sb Ta Ru Sb Ta Ru Sb Ta Ru Sb Ta Ru Sb Ta Ru Sb Ta Ru Sb Ta Ru Sb Ta Ru Sb Ta Ru Sb Ta Ru Sb Ta Ru Sb Ta Ru Sb Ta Ru Sb Ta Ru Sb Se Se Se Nb Nb Nb Nb Se Se Se Se Se Se Nb Nb Nb Nb Se Se Se Se Se Se Nb Nb Nb Nb Se Se Se Se Se Se Nb Nb Nb Nb Se Se Se Se Se Se Nb Nb Nb Nb Se Se Se Se Se Se Nb Nb Nb Nb Se Se Se", "substrate_atoms": 132, "positions_from_the_learned_potential_A": [[-4.34, 6.14, 7.58], [6.52, 4.65, 7.58], [-4.34, 9.11, 7.27], [-2.17, 9.23, 9.55], [-4.34, 7.64, 9.62], [-2.17, 6.16, 9.67], [-4.34, 6.13, 11.81], [6.51, 4.61, 11.8], [-4.34, 9.21, 11.76], [-2.17, 9.21, 13.95], [-4.34, 7.68, 13.95], [-2.17, 6.14, 13.95], [-4.34, 6.14, 16.12], [6.51, 4.61, 16.12], [4.34, 3.07, 16.12], [-2.17, 9.21, 18.29], [-4.34, 7.68, 18.29], [-2.17, 6.14, 18.29], [-4.34, 6.14, 20.46], [-2.17, 10.75, 20.46], [-4.34, 9.21, 20.46], [-2.17, 9.21, 22.63], [-4.34, 7.68, 22.63], [-2.17, 6.14, 22.63], [-4.35, 6.15, 24.79], [-2.17, 10.72, 24.81], [4.33, 3.07, 24.81], [-2.14, 9.23, 26.96], [-4.35, 7.66, 26.97], [-2.16, 6.19, 26.9], [-4.34, 6.19, 29.15], [6.56, 4.68, 29.15], [4.27, 3.24, 28.9], [0.0, 12.28, 7.58], [2.18, 4.65, 7.58], [0.0, 2.97, 7.27], [2.17, 3.09, 9.55], [-0.0, 1.5, 9.62], [-6.51, 6.16, 9.67], [0.0, 12.27, 11.81], [2.17, 4.61, 11.8], [0.0, 3.07, 11.76], [2.17, 3.07, 13.95], [-0.0, 1.54, 13.95], [-6.51, 6.14, 13.95], [0.0, 12.28, 16.12], [2.17, 4.61, 16.12], [0.0, 3.07, 16.12], [2.17, 3.07, 18.29], [0.0, 1.54, 18.29], [-6.51, 6.14, 18.29], [0.0, 0.0, 20.46], [2.17, 4.61, 20.46], [0.0, 3.07, 20.46], [2.17, 3.07, 22.63], [0.0, 1.54, 22.63], [-6.51, 6.14, 22.63], [-0.0, 12.26, 24.78], [2.16, 4.61, 24.79], [-0.02, 3.08, 24.78], [2.07, 3.1, 26.95], [-0.01, 1.48, 26.88], [-6.52, 6.16, 26.98], [-8.66, 6.15, 29.2], [1.97, 4.63, 29.03], [-0.21, 2.96, 29.01], [0.0, 6.14, 7.58], [-6.51, 4.65, 7.58], [0.0, 9.11, 7.27], [2.17, 9.23, 9.55], [-0.0, 7.64, 9.62], [2.17, 6.16, 9.67], [0.0, 6.13, 11.81], [-6.51, 4.61, 11.8], [0.0, 9.21, 11.76], [2.17, 9.21, 13.95], [-0.0, 7.68, 13.95], [2.17, 6.14, 13.95], [0.0, 6.14, 16.12], [-6.51, 4.61, 16.12], [0.0, 9.21, 16.12], [2.17, 9.21, 18.29], [0.0, 7.68, 18.29], [2.17, 6.14, 18.29], [0.0, 6.14, 20.46], [2.17, 10.75, 20.46], [-0.0, 9.21, 20.46], [2.17, 9.21, 22.63], [0.0, 7.68, 22.63], [2.17, 6.14, 22.63], [0.01, 6.15, 24.79], [-6.5, 4.61, 24.81], [0.02, 9.22, 24.8], [2.26, 9.26, 26.98], [0.03, 7.67, 26.95], [2.2, 6.16, 26.95], [0.02, 6.23, 29.12], [-6.36, 4.71, 29.13], [0.14, 9.3, 29.01], [4.34, 6.14, 7.58], [-2.17, 4.65, 7.58], [4.34, 9.11, 7.27], [-2.17, 3.09, 9.55], [4.34, 7.64, 9.62], [6.51, 6.16, 9.67], [4.34, 6.13, 11.81], [-2.17, 4.61, 11.8], [4.34, 9.21, 11.76], [-2.17, 3.07, 13.95], [4.34, 7.68, 13.95], [6.51, 6.14, 13.95], [4.34, 6.14, 16.12], [-2.17, 4.61, 16.12], [-4.34, 3.07, 16.12], [-2.17, 3.07, 18.29], [4.34, 7.68, 18.29], [6.51, 6.14, 18.29], [4.34, 6.14, 20.46], [-2.17, 4.61, 20.46], [4.34, 9.21, 20.46], [-2.17, 3.07, 22.63], [4.34, 7.68, 22.63], [6.51, 6.14, 22.63], [4.35, 6.13, 24.79], [-2.18, 4.62, 24.77], [-4.34, 3.07, 24.77], [-2.21, 3.09, 26.9], [4.35, 7.66, 26.92], [6.51, 6.15, 26.97], [4.37, 6.09, 29.17], [-2.22, 4.7, 28.95], [4.42, 9.06, 29.16], [-4.37, 8.67, 40.59], [4.79, 6.27, 40.73], [-0.7, 1.58, 40.26], [-1.1, 4.09, 39.8], [3.69, 4.72, 39.06], [6.55, 5.69, 38.94], [-0.25, 2.22, 37.75], [-0.62, 4.77, 37.46], [5.44, 4.12, 37.3], [5.83, 7.74, 37.14], [-0.16, 2.31, 34.85], [3.13, 3.91, 34.79], [6.29, 5.26, 34.44], [5.89, 7.8, 34.23], [-0.85, 4.42, 33.12], [-3.81, 9.34, 33.06], [6.73, 6.03, 32.05], [-2.2, 2.44, 31.89], [1.12, 3.94, 31.42], [4.14, 5.47, 31.66], [1.42, 4.58, 40.59], [1.9, 8.32, 40.73], [-3.6, 3.63, 40.26], [-4.0, 6.13, 39.8], [0.79, 6.77, 39.06], [3.66, 7.73, 38.94], [-3.14, 4.26, 37.75], [-3.51, 6.82, 37.46], [2.54, 6.17, 37.3], [2.93, 9.78, 37.14], [-3.09, 4.34, 34.84], [0.1, 6.04, 34.84], [3.36, 7.43, 34.45], [2.9, 9.92, 34.15], [-3.76, 6.38, 33.09], [1.9, 5.49, 33.21], [4.0, 8.07, 32.02], [-5.28, 4.48, 31.72], [-2.0, 5.77, 31.21], [1.29, 7.41, 31.37], [-1.47, 6.63, 40.59], [-1.0, 10.37, 40.73], [-6.49, 5.67, 40.26], [1.79, 2.04, 39.8], [-2.1, 8.82, 39.06], [0.76, 9.78, 38.94], [-6.04, 6.31, 37.75], [2.28, 2.72, 37.46], [-0.35, 8.22, 37.3], [0.04, 11.83, 37.14], [-5.97, 6.38, 34.85], [-2.64, 7.93, 34.76], [0.42, 9.37, 34.37], [0.12, 11.91, 34.13], [2.05, 2.31, 33.14], [-0.92, 7.4, 32.91], [0.86, 10.16, 31.97], [0.59, 0.47, 31.71], [-4.9, 7.83, 31.32], [-1.79, 9.61, 31.4]], "relaxed_positions_A": [[-4.34, 6.14, 7.58], [6.52, 4.65, 7.58], [-4.34, 9.11, 7.27], [-2.17, 9.23, 9.55], [-4.34, 7.64, 9.62], [-2.17, 6.16, 9.67], [-4.34, 6.13, 11.81], [6.51, 4.61, 11.8], [-4.34, 9.21, 11.76], [-2.17, 9.21, 13.95], [-4.34, 7.68, 13.95], [-2.17, 6.14, 13.95], [-4.34, 6.14, 16.12], [6.51, 4.61, 16.12], [4.34, 3.07, 16.12], [-2.17, 9.21, 18.29], [-4.34, 7.68, 18.29], [-2.17, 6.14, 18.29], [-4.34, 6.14, 20.46], [-2.17, 10.75, 20.46], [-4.34, 9.21, 20.46], [-2.17, 9.21, 22.63], [-4.34, 7.68, 22.63], [-2.17, 6.14, 22.63], [-4.34, 6.15, 24.8], [-2.17, 10.73, 24.81], [4.33, 3.07, 24.81], [-2.13, 9.23, 26.99], [-4.33, 7.69, 27.0], [-2.16, 6.18, 26.92], [-4.32, 6.17, 29.21], [6.56, 4.67, 29.17], [4.3, 3.24, 28.95], [0.0, 12.28, 7.58], [2.18, 4.65, 7.58], [0.0, 2.97, 7.27], [2.17, 3.09, 9.55], [-0.0, 1.5, 9.62], [-6.51, 6.16, 9.67], [0.0, 12.27, 11.81], [2.17, 4.61, 11.8], [0.0, 3.07, 11.76], [2.17, 3.07, 13.95], [0.0, 1.54, 13.95], [-6.51, 6.14, 13.95], [0.0, 12.28, 16.12], [2.17, 4.61, 16.12], [0.0, 3.07, 16.12], [2.17, 3.07, 18.29], [0.0, 1.54, 18.29], [-6.51, 6.14, 18.29], [0.0, 0.0, 20.46], [2.17, 4.61, 20.46], [0.0, 3.07, 20.46], [2.17, 3.07, 22.63], [0.0, 1.54, 22.63], [-6.51, 6.14, 22.63], [0.01, 12.27, 24.8], [2.16, 4.61, 24.81], [-0.01, 3.08, 24.78], [2.1, 3.11, 26.99], [0.01, 1.5, 26.91], [-6.49, 6.17, 26.96], [-8.65, 6.2, 29.18], [2.05, 4.67, 29.08], [-0.16, 2.96, 29.07], [0.0, 6.14, 7.58], [-6.51, 4.65, 7.58], [0.0, 9.11, 7.27], [2.17, 9.23, 9.55], [-0.0, 7.64, 9.62], [2.17, 6.16, 9.67], [0.0, 6.13, 11.81], [-6.51, 4.61, 11.8], [0.0, 9.21, 11.76], [2.17, 9.21, 13.95], [0.0, 7.68, 13.95], [2.17, 6.14, 13.95], [0.0, 6.14, 16.12], [-6.51, 4.61, 16.12], [0.0, 9.21, 16.12], [2.17, 9.21, 18.29], [0.0, 7.68, 18.29], [2.17, 6.14, 18.29], [0.0, 6.14, 20.46], [2.17, 10.75, 20.46], [0.0, 9.21, 20.46], [2.17, 9.21, 22.63], [0.0, 7.68, 22.63], [2.17, 6.14, 22.63], [0.01, 6.15, 24.8], [-6.49, 4.61, 24.8], [0.03, 9.22, 24.8], [2.25, 9.26, 27.0], [0.02, 7.68, 26.98], [2.18, 6.17, 26.97], [-0.01, 6.26, 29.18], [-6.38, 4.73, 29.11], [0.14, 9.32, 29.05], [4.34, 6.14, 7.58], [-2.17, 4.65, 7.58], [4.34, 9.11, 7.27], [-2.17, 3.09, 9.55], [4.34, 7.64, 9.62], [6.51, 6.16, 9.67], [4.34, 6.13, 11.81], [-2.17, 4.61, 11.8], [4.34, 9.21, 11.76], [-2.17, 3.07, 13.95], [4.34, 7.68, 13.95], [6.51, 6.14, 13.95], [4.34, 6.14, 16.12], [-2.17, 4.61, 16.12], [-4.34, 3.07, 16.12], [-2.17, 3.07, 18.29], [4.34, 7.68, 18.29], [6.51, 6.14, 18.29], [4.34, 6.14, 20.46], [-2.17, 4.61, 20.46], [4.34, 9.21, 20.46], [-2.17, 3.07, 22.63], [4.34, 7.68, 22.63], [6.51, 6.14, 22.63], [4.35, 6.13, 24.8], [-2.17, 4.62, 24.78], [-4.33, 3.07, 24.78], [-2.19, 3.1, 26.95], [4.35, 7.66, 26.94], [6.52, 6.15, 26.98], [4.36, 6.12, 29.18], [-2.19, 4.7, 28.98], [4.39, 9.11, 29.17], [-4.42, 8.66, 40.67], [4.74, 6.26, 40.81], [-0.76, 1.57, 40.34], [-1.16, 4.08, 39.87], [3.63, 4.71, 39.14], [6.5, 5.68, 39.01], [-0.3, 2.21, 37.83], [-0.67, 4.76, 37.54], [5.38, 4.11, 37.37], [5.77, 7.73, 37.21], [-0.23, 2.28, 34.89], [3.09, 3.87, 34.79], [6.23, 5.27, 34.51], [5.84, 7.81, 34.27], [-0.96, 4.39, 33.17], [-3.8, 9.32, 33.11], [6.69, 6.0, 32.09], [-2.3, 2.41, 31.87], [1.0, 3.89, 31.54], [4.08, 5.48, 31.66], [1.37, 4.57, 40.67], [1.84, 8.31, 40.81], [-3.65, 3.62, 40.34], [-4.05, 6.12, 39.87], [0.74, 6.76, 39.14], [3.6, 7.72, 39.01], [-3.2, 4.25, 37.83], [-3.57, 6.81, 37.54], [2.49, 6.16, 37.37], [2.88, 9.77, 37.21], [-3.16, 4.32, 34.87], [0.01, 6.01, 34.86], [3.31, 7.4, 34.52], [2.88, 9.9, 34.17], [-3.82, 6.36, 33.1], [1.84, 5.51, 33.28], [3.87, 8.06, 32.08], [-5.31, 4.48, 31.73], [-2.05, 5.78, 31.24], [1.23, 7.35, 31.42], [-1.53, 6.62, 40.67], [-1.05, 10.36, 40.81], [-6.55, 5.66, 40.34], [1.74, 2.03, 39.87], [-2.16, 8.81, 39.14], [0.71, 9.77, 39.01], [-6.09, 6.3, 37.83], [2.22, 2.71, 37.54], [-0.4, 8.21, 37.37], [-0.02, 11.82, 37.21], [-6.04, 6.35, 34.88], [-2.71, 7.89, 34.81], [0.38, 9.37, 34.43], [0.06, 11.91, 34.17], [2.0, 2.23, 33.2], [-1.01, 7.42, 32.94], [0.84, 10.1, 32.03], [0.54, 0.41, 31.71], [-4.97, 7.84, 31.32], [-1.8, 9.59, 31.44]], "largest_force_eV_per_A": 0.073}, "notes_on_the_results": {"warnings": ["Alone, the slab of TaRuSb has states deep in its gap, as a face that isn't fully reconstructed does. Its bare levels, the dipole and the work may therefore be far from a real surface's, and so may the line-up where the crystals hardly bond."]}, "run_times": ["structure search with the learned potential PET-MAD and D3 (192 atoms): 193 s on 16 vCPUs (Intel Xeon).", "r²SCAN+rVV10 potentials and edges of a bulk crystal in our DFT code (3 atoms): 5 s on 16 vCPUs (AMD EPYC).", "HSE06 band edges of a bulk crystal in our DFT code (3 atoms): 8 s on 16 vCPUs (AMD EPYC).", "r²SCAN+rVV10 relaxation of a slab in our DFT code, 3 runs (60 to 192 atoms): 126 to 1,203 s each on 16 vCPUs (Intel Xeon).", "r²SCAN+rVV10 single point of a slab in our DFT code (192 atoms): 433 s on 60 vCPUs (Intel Xeon).", "r²SCAN+rVV10 single point of a slab in our DFT code, 2 runs (60 to 132 atoms): 74 to 313 s each on 16 vCPUs (Intel Xeon)."]}